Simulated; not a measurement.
{"material": "Pmc2₁ ScAlN₂(010) [wurtzite (10-10)] on P-31m CdAs₂O₆(10-12)", "family": "junctions of semiconductors and insulators", "design": {"substrate": "CdAs2O6", "film": "ScAlN2", "fit": 1}, "method": "One abrupt interface between two stoichiometric slabs in vacuum, at 0 K, with the film strained to the substrate. Indices are on the axes of each space group's standard setting. Each crystal was relaxed beforehand in r²SCAN+rVV10 in VASP. The learned potential PET-MAD ranked its faces and endings, and with D3 chose the arrangement, and but for magnetic metals and some other magnets set the film's thinning and inner displacements and each slab's far face, which DFT holds as they are. r²SCAN+rVV10 in our DFT code (PAW, 480 eV, dipole correction) relaxed up to 6 Å on each side of the interface, and the same atoms of each slab alone, for up to three pairs of endings. The values are those of the pair with the highest work of separation less the cost of its two cuts, which is the potential's less what the bare slabs gain in DFT. Band edges are those of the unstrained bulk crystals in HSE06, plus any spin–orbit shift from r²SCAN in VASP, lined up by the atoms' potentials in each slab's middle, and followed to the interface along any field there.", "check_against_measurements": {"summary": "The valence offsets were compared with published measurements on 103 pairs, whatever face was measured, and the conduction offsets on 40, many of them derived from measured gaps. They were 0.91 and 0.93 eV off (root mean square). Half of the valence offsets were within 0.38 eV, but 19 missed by over 1 eV, and the worst by 3.9 eV. Sorted afterwards, those with a face that is said to be made neutral by a partly filled plane, or with a warning of a field, did no better than predicting no change, and those with a gap of over 6 eV were about 1.2 eV off. The work and the dipole are unchecked. About a fifth of the library was added after this comparison: most of its magnets, ordered alloys and semimetals, every crystal of over 24 atoms, and those with Pr, Nd or a noble gas.", "properties": {"valence offset": {"bar": "missed, with a mean error in a change of 0.92 eV, against a bar of 0.35 and 1.76 for predicting no change", "least_change_taken_as_resolved": "0.95 eV"}, "conduction offset": {"bar": "missed, with a mean error in a change of 0.70 eV, against a bar of 0.35 and 1.42 for predicting no change", "least_change_taken_as_resolved": "0.95 eV"}}}, "warnings": ["Under this face, ScAlN₂'s ordered cell has planes with unlike shares of Sc and Al, where a random alloy's are alike. So its bare levels and the values belong to this ordering and ending, and needn't be the alloy's.", "ScAlN₂ is a small ordered cell, which stands for a crystal whose mixed atoms are usually disordered. Its gap and band edges may differ from a random one's by a few tenths of an eV.", "Nothing tests how far the two crystals would react in time, or whether this interface could be grown. Other faces, endings or oxygen contents can give very different values."], "caution": "Some of these results are doubtful; see the notes after them.", "substrate": {"formula": "CdAs2O6", "space_group": "P-31m", "lattice_lengths_A": [4.844, 4.844, 4.877], "face": "(10-12)", "cells_in_the_ending": 1, "outer_planes_before_relaxing": "AsO, O at 0.5 Å, CdO₂ at 0.9 Å, AsO at 1.5 Å", "on_the_relaxed_bare_face": "each element's outermost atom lies at a depth of 0.0 Å for O, 0.7 Å for As and 1.0 Å for Cd", "hse06_gap_eV": 4.22, "r2scan_rvv10_gap_without_spin_orbit_coupling_eV": 3.05, "spin_orbit_coupling_included": true, "bare_ionisation_energy_eV": 9.16, "bare_electron_affinity_eV": 4.94}, "film": {"formula": "ScAlN2", "space_group": "Pmc2_1", "lattice_lengths_A": [3.322, 5.916, 4.934], "face": "(010)", "cells_in_the_ending": 1, "outer_planes_before_relaxing": "ScN, AlN at 1.0 Å, AlN at 2.8 Å", "on_the_relaxed_bare_face": "each element's outermost atom lies at a depth of 0.0 Å for Sc, 0.0 Å for N and 0.9 Å for Al", "note": "The lattice lengths are the unstrained crystal's, and the bare levels the strained film's.", "hse06_gap_eV": 4.21, "r2scan_rvv10_gap_without_spin_orbit_coupling_eV": 3.37, "spin_orbit_coupling_included": false, "bare_ionisation_energy_eV": 4.47, "bare_electron_affinity_eV": 0.27}, "fit": "3 cells of ScAlN₂(010) on 1 of CdAs₂O₆(10-12), with [001] along [1-210], in 47.0 Å² and 177 atoms; the film is strained by −1.8% and −2.6% in the plane and +2.2% along its normal", "values": {"valence_offset_eV": 2.39, "conduction_offset_eV": 2.38, "work_of_separation_J_per_m2": 2.2, "shortest_distance_across_A": 1.79, "interface_dipole_eV": -2.3, "alignment": "staggered (type II), with the lower conduction edge in CdAs₂O₆ and the higher valence edge in ScAlN₂"}, "standard_errors": {}, "definitions": {"valence_offset_eV": "The film's valence edge less the substrate's.", "conduction_offset_eV": "The film's conduction edge less the substrate's.", "work_of_separation_J_per_m2": "The energy to part the interface into two relaxed slabs, with the film still strained.", "shortest_distance_across_A": "The shortest distance between an atom of the substrate and one of the film.", "interface_dipole_eV": "How far joining raises the film's levels against the substrate's, from where a common vacuum level puts them."}, "search": ["the learned potential PET-MAD, with D3's dispersion, relaxed 32 placings, and has a work of separation of 2.33 J/m² for this one", "CdAs₂O₆ ends, before relaxing and in one cell of its face, in AsO, O at 0.5 Å, CdO₂ at 0.9 Å, AsO at 1.5 Å", "ScAlN₂ ends, before relaxing and in one cell of its face, in ScN, AlN at 1.0 Å, AlN at 2.8 Å", "ScAlN₂'s indices are on its ordered cell's axes, and its (010) is the (10-10) face of its parent wurtzite"], "other_endings": [], "bonding": "shortest distance across 1.79 Å (N–As, the film's atom first); contacts within 1.17 times their covalent radii and 0.7 Å of both atoms' shortest: N–As 2.1 per nm² at 1.79 Å, Sc–O 10.6 per nm² at 2.23–2.74 Å, N–Cd 2.1 per nm² at 2.25 Å", "structure": {"cell_A": [[4.844, 0.0, 0.0], [0.0, 9.705, 0.0], [0.0, 0.0, 56.0]], "symbols": "O As O O Cd O O As O O As O O Cd O O As O O As O O Cd O O As O O As O O Cd O O As O O As O O Cd O O As O O As O O Cd O O As O O As O O Cd O O As O O As O O Cd O O As O O As O O Cd O O As O Sc N Al N N Al N Sc Sc N Al N N Al N Sc Sc N Al N N Al N Sc Sc N Al N N Al N Sc Sc N Al N N Al N Sc Sc N Al N N Al N Sc Sc N Al N N Al N Sc Sc N Al N N Al N Sc Sc N Al N N Al N Sc Sc N Al N N Al N Sc Sc N Al N N Al N Sc Sc N Al N N Al N Sc", "substrate_atoms": 81, "positions_from_the_learned_potential_A": [[0.5, 5.21, 7.07], [0.31, 3.6, 7.76], [4.35, 2.3, 7.08], [3.32, 6.84, 7.79], [4.79, 0.38, 8.11], [1.75, 3.0, 8.31], [0.88, 7.8, 8.27], [4.8, 6.2, 8.58], [4.26, 4.43, 9.05], [2.99, 9.19, 9.11], [2.41, 7.42, 9.24], [1.48, 5.88, 9.56], [0.92, 0.79, 10.03], [2.41, 3.83, 10.19], [3.92, 6.79, 10.1], [3.36, 1.66, 10.53], [2.44, 0.09, 10.78], [1.81, 8.1, 10.87], [0.62, 3.01, 11.36], [0.01, 1.29, 11.53], [3.95, 9.41, 11.75], [3.34, 4.39, 12.13], [0.0, 7.33, 12.15], [1.53, 0.62, 12.3], [0.91, 5.28, 12.65], [4.84, 3.71, 12.92], [4.24, 1.99, 13.1], [3.02, 6.64, 13.44], [2.42, 4.92, 13.62], [1.51, 3.35, 13.89], [0.91, 8.0, 14.23], [2.42, 1.28, 14.33], [3.93, 4.25, 14.42], [3.33, 8.91, 14.76], [2.42, 7.34, 15.03], [1.82, 5.61, 15.21], [0.6, 0.56, 15.55], [0.0, 8.55, 15.73], [3.93, 6.98, 16.0], [3.33, 1.93, 16.34], [4.84, 4.9, 16.43], [1.51, 7.88, 16.53], [0.91, 2.83, 16.87], [4.84, 1.26, 17.14], [4.24, 9.24, 17.32], [3.02, 4.19, 17.66], [2.42, 2.47, 17.84], [1.51, 0.9, 18.11], [0.91, 5.55, 18.45], [2.42, 8.53, 18.54], [3.93, 1.8, 18.64], [3.33, 6.46, 18.97], [2.42, 4.89, 19.25], [1.82, 3.16, 19.43], [0.6, 7.82, 19.77], [0.0, 6.09, 19.95], [3.93, 4.52, 20.22], [3.34, 9.19, 20.55], [4.83, 2.46, 20.61], [1.51, 5.44, 20.76], [0.9, 0.39, 21.09], [0.01, 8.52, 21.33], [4.25, 6.8, 21.56], [2.99, 1.75, 21.86], [2.43, 0.01, 22.03], [1.54, 8.14, 22.26], [0.79, 3.08, 22.7], [2.47, 6.11, 22.75], [3.94, 9.06, 22.85], [3.29, 3.99, 23.15], [2.33, 2.44, 23.4], [1.82, 0.68, 23.64], [0.74, 5.29, 24.08], [4.71, 3.6, 24.27], [3.81, 2.0, 24.48], [3.56, 6.93, 25.07], [0.07, 9.67, 24.79], [1.46, 2.9, 24.94], [1.34, 7.74, 24.91], [0.32, 6.48, 25.29], [3.85, 4.24, 25.65], [0.14, 5.92, 48.93], [2.92, 5.92, 48.91], [2.54, 7.53, 48.01], [0.62, 7.53, 47.84], [3.03, 7.54, 46.18], [0.06, 7.54, 46.05], [0.43, 5.92, 45.09], [2.58, 5.92, 45.04], [0.16, 5.92, 42.97], [2.85, 5.92, 42.92], [2.49, 7.53, 41.94], [0.61, 7.53, 41.81], [3.03, 7.53, 40.16], [0.06, 7.53, 40.03], [0.43, 5.92, 39.06], [2.58, 5.91, 39.01], [0.16, 5.92, 36.92], [2.85, 5.92, 36.87], [2.49, 7.53, 35.9], [0.61, 7.53, 35.77], [3.03, 7.53, 34.11], [0.06, 7.53, 33.99], [0.43, 5.92, 33.01], [2.58, 5.91, 32.96], [0.16, 5.99, 30.91], [2.85, 5.99, 30.85], [2.49, 7.58, 29.85], [0.62, 7.6, 29.73], [3.04, 7.55, 28.05], [0.07, 7.69, 28.0], [0.57, 6.04, 27.01], [2.79, 5.89, 26.85], [0.14, 9.15, 48.93], [2.92, 9.15, 48.91], [2.54, 1.06, 48.01], [0.62, 1.06, 47.84], [3.03, 1.07, 46.18], [0.06, 1.07, 46.05], [0.43, 9.15, 45.09], [2.58, 9.15, 45.04], [0.16, 9.15, 42.97], [2.85, 9.15, 42.92], [2.49, 1.06, 41.94], [0.61, 1.06, 41.81], [3.03, 1.06, 40.16], [0.06, 1.06, 40.03], [0.43, 9.15, 39.06], [2.58, 9.15, 39.01], [0.16, 9.15, 36.92], [2.85, 9.15, 36.87], [2.49, 1.06, 35.9], [0.61, 1.06, 35.77], [3.03, 1.06, 34.11], [0.06, 1.06, 33.99], [0.43, 9.15, 33.01], [2.58, 9.15, 32.96], [0.15, 9.19, 30.91], [2.85, 9.2, 30.82], [2.47, 1.1, 29.8], [0.59, 1.08, 29.79], [3.0, 1.03, 27.99], [0.05, 1.12, 28.0], [0.41, 9.25, 27.0], [2.54, 9.1, 26.85], [0.14, 2.68, 48.93], [2.92, 2.68, 48.91], [2.54, 4.3, 48.01], [0.62, 4.3, 47.84], [3.03, 4.3, 46.18], [0.06, 4.3, 46.05], [0.43, 2.68, 45.09], [2.58, 2.68, 45.04], [0.16, 2.68, 42.97], [2.85, 2.68, 42.92], [2.49, 4.3, 41.94], [0.61, 4.3, 41.81], [3.03, 4.3, 40.16], [0.06, 4.3, 40.03], [0.43, 2.68, 39.06], [2.58, 2.68, 39.01], [0.16, 2.68, 36.92], [2.85, 2.68, 36.87], [2.49, 4.3, 35.9], [0.61, 4.3, 35.77], [3.03, 4.3, 34.11], [0.06, 4.3, 33.99], [0.43, 2.68, 33.01], [2.58, 2.68, 32.96], [0.16, 2.73, 30.88], [2.84, 2.72, 30.82], [2.48, 4.36, 29.88], [0.61, 4.4, 29.79], [3.05, 4.39, 28.14], [0.08, 4.29, 28.0], [0.61, 2.71, 27.34], [2.6, 2.77, 26.84]], "relaxed_positions_A": [[0.5, 5.21, 7.07], [0.31, 3.6, 7.76], [4.35, 2.3, 7.08], [3.32, 6.84, 7.79], [4.79, 0.38, 8.11], [1.75, 3.0, 8.31], [0.88, 7.8, 8.27], [4.8, 6.2, 8.58], [4.26, 4.43, 9.05], [2.99, 9.19, 9.11], [2.41, 7.42, 9.24], [1.48, 5.88, 9.56], [0.92, 0.79, 10.03], [2.41, 3.83, 10.19], [3.92, 6.79, 10.1], [3.36, 1.66, 10.53], [2.44, 0.09, 10.78], [1.81, 8.1, 10.87], [0.62, 3.01, 11.36], [0.01, 1.29, 11.53], [3.95, 9.41, 11.75], [3.34, 4.39, 12.13], [0.0, 7.33, 12.15], [1.53, 0.62, 12.3], [0.91, 5.28, 12.65], [4.84, 3.71, 12.92], [4.24, 1.99, 13.1], [3.02, 6.64, 13.44], [2.42, 4.92, 13.62], [1.51, 3.35, 13.89], [0.91, 8.0, 14.23], [2.42, 1.28, 14.33], [3.93, 4.25, 14.42], [3.33, 8.91, 14.76], [2.42, 7.34, 15.03], [1.82, 5.61, 15.21], [0.6, 0.56, 15.55], [0.0, 8.55, 15.73], [3.93, 6.98, 16.0], [3.33, 1.93, 16.34], [4.84, 4.9, 16.43], [1.51, 7.88, 16.53], [0.91, 2.83, 16.87], [4.84, 1.26, 17.14], [4.24, 9.24, 17.32], [3.02, 4.19, 17.66], [2.42, 2.47, 17.84], [1.51, 0.9, 18.11], [0.91, 5.55, 18.45], [2.42, 8.53, 18.54], [3.93, 1.8, 18.64], [3.33, 6.46, 18.97], [2.42, 4.89, 19.25], [1.82, 3.16, 19.43], [0.6, 7.82, 19.77], [0.0, 6.09, 19.95], [3.93, 4.52, 20.22], [3.34, 9.2, 20.53], [4.83, 2.47, 20.65], [1.52, 5.44, 20.75], [0.9, 0.39, 21.06], [0.01, 8.52, 21.33], [4.24, 6.8, 21.54], [2.97, 1.75, 21.84], [2.42, 0.02, 22.02], [1.54, 8.15, 22.24], [0.79, 3.09, 22.68], [2.5, 6.16, 22.84], [3.94, 9.07, 22.83], [3.3, 3.99, 23.12], [2.33, 2.46, 23.39], [1.81, 0.69, 23.61], [0.72, 5.28, 24.06], [4.71, 3.61, 24.27], [3.81, 2.0, 24.44], [3.55, 6.92, 25.05], [0.08, 9.67, 24.82], [1.45, 2.91, 24.92], [1.32, 7.72, 24.87], [0.31, 6.47, 25.29], [3.83, 4.26, 25.62], [0.15, 5.91, 48.95], [2.93, 5.91, 48.93], [2.55, 7.52, 48.03], [0.62, 7.52, 47.87], [3.03, 7.53, 46.21], [0.06, 7.53, 46.07], [0.43, 5.91, 45.12], [2.59, 5.91, 45.07], [0.17, 5.91, 42.99], [2.85, 5.91, 42.94], [2.49, 7.52, 41.96], [0.61, 7.52, 41.84], [3.04, 7.52, 40.18], [0.07, 7.52, 40.06], [0.43, 5.91, 39.08], [2.59, 5.9, 39.03], [0.17, 5.91, 36.94], [2.85, 5.91, 36.89], [2.49, 7.52, 35.92], [0.61, 7.52, 35.79], [3.04, 7.52, 34.14], [0.07, 7.52, 34.01], [0.43, 5.91, 33.04], [2.59, 5.9, 32.98], [0.16, 5.99, 30.92], [2.86, 5.99, 30.87], [2.5, 7.58, 29.87], [0.62, 7.59, 29.74], [3.04, 7.55, 28.06], [0.07, 7.69, 28.01], [0.56, 6.03, 27.01], [2.79, 5.89, 26.87], [0.15, 9.14, 48.95], [2.93, 9.14, 48.93], [2.55, 1.05, 48.03], [0.62, 1.05, 47.87], [3.03, 1.06, 46.21], [0.06, 1.06, 46.07], [0.43, 9.14, 45.12], [2.59, 9.14, 45.07], [0.17, 9.14, 42.99], [2.85, 9.14, 42.94], [2.49, 1.05, 41.96], [0.61, 1.05, 41.84], [3.04, 1.05, 40.18], [0.07, 1.05, 40.06], [0.43, 9.14, 39.08], [2.59, 9.14, 39.03], [0.17, 9.14, 36.94], [2.85, 9.14, 36.89], [2.49, 1.05, 35.92], [0.61, 1.05, 35.79], [3.04, 1.05, 34.14], [0.07, 1.05, 34.01], [0.43, 9.14, 33.04], [2.59, 9.14, 32.98], [0.16, 9.19, 30.92], [2.86, 9.19, 30.84], [2.47, 1.1, 29.83], [0.59, 1.08, 29.81], [3.0, 1.04, 28.01], [0.06, 1.13, 28.01], [0.42, 9.26, 27.0], [2.57, 9.12, 26.88], [0.15, 2.67, 48.95], [2.93, 2.67, 48.93], [2.55, 4.29, 48.03], [0.62, 4.29, 47.87], [3.03, 4.29, 46.21], [0.06, 4.29, 46.07], [0.43, 2.67, 45.12], [2.59, 2.67, 45.07], [0.17, 2.67, 42.99], [2.85, 2.67, 42.94], [2.49, 4.29, 41.96], [0.61, 4.29, 41.84], [3.04, 4.29, 40.18], [0.07, 4.28, 40.06], [0.43, 2.67, 39.08], [2.59, 2.67, 39.03], [0.17, 2.67, 36.94], [2.85, 2.67, 36.89], [2.49, 4.29, 35.92], [0.61, 4.29, 35.79], [3.04, 4.29, 34.14], [0.07, 4.28, 34.01], [0.43, 2.67, 33.04], [2.59, 2.67, 32.98], [0.17, 2.73, 30.9], [2.85, 2.72, 30.84], [2.48, 4.36, 29.9], [0.61, 4.39, 29.81], [3.05, 4.39, 28.15], [0.08, 4.26, 28.03], [0.6, 2.7, 27.32], [2.57, 2.77, 26.86]], "largest_force_eV_per_A": 0.024}, "notes_on_the_results": {"warnings": ["The crystals have begun to react or mix, and the values include that. These atoms have lost at least half of their shortest bonds to their own crystal, and are bonded to the other: 1 O of CdAs₂O₆ (from As to Sc)."]}, "run_times": ["structure search with the learned potential PET-MAD and D3 (177 atoms): 715 s on 16 vCPUs (AMD EPYC).", "r²SCAN+rVV10 potentials and edges of a bulk crystal in our DFT code, 2 runs (8 to 9 atoms): 4 to 6 s each on 16 vCPUs (AMD EPYC).", "HSE06 band edges of a bulk crystal in our DFT code, 2 runs (8 to 9 atoms): 5 to 12 s each on 16 vCPUs (AMD EPYC).", "r²SCAN+rVV10 relaxation of a slab in our DFT code, 3 runs (81 to 177 atoms): 46 to 391 s each on 16 vCPUs (AMD EPYC).", "r²SCAN+rVV10 single point of a slab in our DFT code, 3 runs (81 to 177 atoms): 32 to 141 s each on 16 vCPUs (AMD EPYC)."]}